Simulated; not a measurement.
{"formula": "CdTi(SO4)3", "space_group": "R3c", "property": "band gap", "method": {"name": "HSE06, without phonons or spin–orbit coupling, but for the values that name the coupling", "program": "dft"}, "notes": ["HSE06's band edges were sought on its k-mesh, at points where the ground state's bands lie at or near their edges, and where its own levels pointed to a narrower gap. So a place that symmetry doesn't fix is usually taken from those bands, and is only rough.", "Coordinates of k are in the reciprocal axes of the conventional cell."], "caution": "The crystal's structure or ground state is in some doubt; see the notes after the results.", "structure": {"cell": {"a": 8.157, "c": 24.498}, "sites": [["Cd", "6a", 0, 0, 0.016], ["Ti", "6a", 0, 0, 0.2084], ["S", "18b", 0.0542, 0.3645, 0.2816], ["O", "18b", 0.0655, 0.2602, 0.9683], ["O", "18b", 0.0901, 0.2426, 0.5766], ["O", "18b", 0.0933, 0.2221, 0.2546], ["O", "18b", 0.1919, 0.4416, 0.3287]], "relaxed_in": "r²SCAN", "starting_structure": "a guess, made by putting other elements into another crystal's structure, and relaxing or resizing it with learned potentials"}, "values": {"band_gap_eV": 4.02, "gap_type": "indirect, but nearly direct", "valence_top_at": "near k = (0, 0, 0.78)", "conduction_bottom_at": "Γ", "least_direct_gap_eV": 4.05, "least_direct_gap_at": "Γ", "band_gap_with_spin_orbit_eV": 4.01}, "ground_state": {"method": "r²SCAN", "program": "dft", "energy_above_hull_meV_per_atom": 0, "band_gap_eV": 2.82, "magnetic_order": "none"}, "notes_on_the_results": {"notes": ["At their nearest, the two edges' k-points lie 0.20 Å⁻¹ apart.", "The gap with spin–orbit coupling is HSE06's, less the 0.01 eV that the coupling takes from the gap in r²SCAN on this structure.", "The remaining notes are on the crystal's structure and ground state.", "The crystal's relaxation moved far from the starting structure."], "on_the_method": {"known_error": "In our tests on 35 oxides of early transition metals to which it gave over 4 eV, HSE06's gap was always wider than the measured one, mostly an edge of absorption, by 1.0 eV on average."}}, "run_times": {"this_property": ["HSE06 single point with band energies (34 atoms, 25 k-points, bands at 5 k-points): 2.1 min on 16 vCPUs (Intel Xeon).", "r²SCAN+SOC single point with band energies (34 atoms, 25 k-points, with a search for the band edges over many further k-points): 84 s on 16 vCPUs (Intel Xeon).", "Together these used 57 vCPU-minutes.", "Of these, the runs added for a study of the band edges with spin–orbit coupling (methods run: r²SCAN+SOC) used 22 vCPU-minutes.", "A calculation may also rest on runs that weren't added for it."]}}